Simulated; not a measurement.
{"series": "Selective deposition: Hf(NMe₂)₄ [tetrakis(dimethylamido)hafnium] on a layer of Hacac [acetylacetone (enol)] on each surface", "what_changes": "the surface", "about": "These values are gathered from the members' own records, and the series may have further members that aren't given here. A pair of members is compared in the methods that have both. The methods disagree on it if two put it in opposite orders, each by more than any stated margin, and it's otherwise too close to tell if one is within that margin. Signs are counted likewise. A percentage is null where the mean size is within the margin. Agreement between methods doesn't show that they're right.", "quantities": [{"quantity": "the whole precursor's adsorption energy on the full layer, in eV"}, {"quantity": "the energy of the fastest reaction's top on the full layer, from the reactants, in eV"}, {"quantity": "the whole precursor's adsorption energy on the layer with one molecule missing, in eV", "methods_and_checks": ["Plane-wave PAW DFT on slabs in the DFT code. Learned potentials proposed the structures, r²SCAN+rVV10 converged them, and any other method is a single point on those. Energies have no zero-point terms. Each member has the fastest of its searched reactions, by transition-state theory at 250 °C and 10 Pa, so the sort can change along the series. A product can fall back until its by-product leaves, or until a further step uses it up, which is assumed to take a second. An H atom that splits off an arriving molecule on a metal is assumed not to return. The layer is one packing in a small periodic cell, on an ideal slab, and a missing molecule repeats in every cell. A real layer has a range of gaps, and boundaries and dirt, and can spread aside to make room. A co-reactant can also change it, as by hydrolysing a silane's remaining ligands. So these numbers don't say whether a real film grows. No barrier in a layer has been checked against a measurement. Forty cases on layers were searched again, from another seed and with twice the effort. In r²SCAN+rVV10, 76 bound states moved by 0.06 eV on average (5% of the binding), and three were lower by 0.2 to 0.9 eV. 126 reactions' tops moved by 0.15 eV (13% of their mean distance from the gas's level): 12 were lower by 0.2 to 1.3 eV, and 14 higher by 0.2 to 1.0. So the fastest rate at 250 °C moved over a hundredfold on 17 of 75 faces. Both searches share their potentials and their rules for sites, and can miss the same path. These are calculated steps on ideal slabs, and no forecast of whether or where a film grows, even where the methods agree. A rule that we built on such steps called 22 of 50 published cases of selective deposition rightly (44%), where always saying “no selectivity” gets 25."], "members": [{"member": "Cu₂O(100) with 5.6 bridging OH per nm² (a model of copper's native oxide)", "r²SCAN+rVV10": -1.03, "rev-vdW-DF2": -0.89, "optB88-vdW": -1.27, "HSE06-D3(BJ)": -1.16}, {"member": "a disordered RuO₂ layer on Ru(0001), with 3.8 OH per nm² (a model of ruthenium's native oxide)", "r²SCAN+rVV10": -1.51, "rev-vdW-DF2": -1.32, "optB88-vdW": -1.77}, {"member": "amorphous HfO₂ with 6.7 OH per nm²", "r²SCAN+rVV10": -0.76, "rev-vdW-DF2": -0.62, "optB88-vdW": -0.99, "HSE06-D3(BJ)": -0.82, "ωB97M-V": -0.86}, {"member": "amorphous Si₃N₄ with 4.3 NH₂ and 4.3 NH per nm²", "r²SCAN+rVV10": -1.08, "rev-vdW-DF2": -0.9, "optB88-vdW": -1.22, "HSE06-D3(BJ)": -0.93, "ωB97M-V": -1.11}, {"member": "amorphous TiO₂ with 4.1 OH per nm²", "r²SCAN+rVV10": -1.77, "rev-vdW-DF2": -1.48, "optB88-vdW": -1.91, "HSE06-D3(BJ)": -1.86}, {"member": "bare C54-TiSi₂(001)", "r²SCAN+rVV10": -2.41, "rev-vdW-DF2": -2.07, "optB88-vdW": -2.4}, {"member": "bare Co(0001)", "r²SCAN+rVV10": -0.73, "rev-vdW-DF2": -0.38, "optB88-vdW": -0.71}, {"member": "bare Cu(111)", "r²SCAN+rVV10": -1.26, "rev-vdW-DF2": -0.79, "optB88-vdW": -1.21}, {"member": "bare Mo(110)", "r²SCAN+rVV10": -0.83, "rev-vdW-DF2": -0.66, "optB88-vdW": -0.99}, {"member": "bare Pt(111)", "r²SCAN+rVV10": -1.34, "rev-vdW-DF2": -1.04, "optB88-vdW": -1.35}, {"member": "bare TiN(100)", "r²SCAN+rVV10": -0.8, "rev-vdW-DF2": -0.52, "optB88-vdW": -0.91}, {"member": "bare W(110)", "r²SCAN+rVV10": -0.92, "rev-vdW-DF2": -0.73, "optB88-vdW": -0.99}]}, {"quantity": "the energy of the fastest reaction's top on the layer with one molecule missing, from the reactants, in eV"}]}